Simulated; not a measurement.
{"reaction": "MoOCl4 + Zn(C2H5)2 → MoO(C2H5)Cl3 + Zn(C2H5)Cl", "what": "Exchange of ligands in the gas: Cl on Mo changes places with C2H5 on the Zn of Zn(C2H5)2.", "about": "One reaction of two uncharged molecules in the gas. The first is a precursor for atomic layer or chemical vapour deposition, a fragment of one or the product of its earlier exchanges, and the other a co-reactant, etchant, by-product or radical that it may meet. Such reactions run where doses overlap, and are only analogues of those on a surface. The reaction was listed by rule, so the same pair may react faster in another way, and its molecules may never have been made. Each is taken as a monomer, though some, such as BH3 and many of Al's, dimerise. Formulas show which atoms are joined, and no multiple bonds.", "method": {"program": "PySCF 2.15.1, in Gaussian basis sets with density fitting. Elements beyond Kr have scalar-relativistic core potentials, and lighter ones no relativity.", "search": "The learned potential OrbMol-v2 searched each molecule's shapes, conformers and spins. It sought the path from random guesses with the bonds half made, and by drawing the free molecules together, and followed each saddle down on both sides. Isomers of one complex are taken to interconvert freely.", "structures": "The lowest few forms of each molecule and the lowest path's saddles were relaxed in ωB97X-D3(BJ), in def2-TZVP with def2-SVP on C and H. So were that path's intermediates, and the reactants' complex and the deepest one where the potential binds them by over 34 kJ/mol, in one whole spin. That functional also gave the harmonic vibrations (by finite differences), the dipoles, the Mayer bond orders and the Hirshfeld charges, whose free atoms are spherical, spin-restricted Hartree–Fock ones. A structure that is marked as repeated is ωB97X-V's instead, as are its vibrations.", "energies": "Single points on those structures in def2-TZVPD, with no counterpoise correction. ωB97M-V is the main method, and each molecule has the spin that is lowest in it. Open shells are unrestricted, and so is a singlet saddle, pair's complex or molecule with a partly filled d shell, where ωB97X-D3(BJ) finds that lower. Those states were tested for stability only in that functional, from which the others start. The d⁰ molecules of Cr, Ru and Os were tested too, unless a doubt says otherwise, but are taken as open shells only where all four functionals prefer that by 8 kJ/mol or more, since exact exchange favours it. Other singlet molecules are restricted and untested. r²SCAN has no exact exchange, and usually puts barriers too low. Spin–orbit coupling is left out, but for the levels of free O, OH and halogen atoms, which are from separate first-order PBE0 runs in our DFT code.", "CCSD(T)": "On restricted Hartree–Fock orbitals with a frozen core, in def2-TZVPP, plus MP2's change on going to def2-QZVPP. It isn't extrapolated to a complete basis. Transition metals' outer s and p shells, and the d shells of Ga to Br and In to I, are correlated in these valence bases with no counterpoise correction, which overbinds their saddles and complexes (by up to 26 kJ/mol, or 39%, in a few tests in MP2).", "thermal_terms": "Ideal gases at 1 bar, of rigid rotors with unscaled harmonic vibrations, each in one conformer. The entropy of modes under about 100 cm⁻¹ is damped by Grimme's formula. All the methods share these terms.", "rates": "Transition-state theory from the free reactants over each saddle, with Eckart's tunnelling. That is in series with their meeting, as hard spheres 5 Å across, and with the products' parting, by detailed balance with such a meeting (or for a single product, with its falling apart at kT/h). They're forward rates, in the limit of high pressure, with any complex in a steady state. An error of 10 kJ/mol changes one eightfold at 300 °C. The shared entropies' error can be tenfold too, and isn't in the spread."}, "known_errors": ["Against measurements on small molecules, ωB97M-V missed three of our five marks. Its reaction enthalpies are off by 7 kJ/mol on average (8%) in 27 cases with no transition metal, which passed, and by 20 (24%) in 14 with one, which missed. Its 16 rates of abstraction are off threefold on average, which passed. Its 12 other rates are off twentyfold, and their changes between like cases by 106%, which missed. The worst are its only two of transition metals: Ti(NMe2)4 with NH3 is ten million times too slow, for no known reason, and Fe(CO)4 with H2, which changes spin, 20,000 times too fast. Its 20 activation energies are off by 7 kJ/mol (42%), which missed. In that order CCSD(T), which lacks that Ti case, is off by 6%, 16%, elevenfold, eightfold and 21%. Four more cases have no calculated rate. Nearly all the rates are of silanes and germanes, and none is of Mo, W, Ru, Rh or Ir, nor of an exchange between centres, a silylation, an addition to an oxo or a transfer of O.", "In 47 random cases with a rate, most of them small, a separate search from other random starts gave one over ten times higher in 1 (2%), by 300,000 times, and over ten times lower in 2.", "DFT refines only the potential's lowest saddle for a stage, unless that fails. "], "molecules": {"MoOCl4": {"spin": "singlet", "reacting_bonds": ["Mo–Cl 2.27 Å, order 1.09"], "charges_e": ["Mo +0.82"], "dipole_D": 0.01, "symmetry_number": 4}, "Zn(C2H5)2": {"spin": "singlet", "reacting_bonds": ["Zn–C 1.96 Å, order 0.97"], "charges_e": ["Zn +0.48"], "dipole_D": 0.13, "symmetry_number": 2}, "MoO(C2H5)Cl3": {"spin": "singlet", "reacting_bonds": ["Mo–C 2.16 Å, order 1.00"], "charges_e": ["Mo +0.80"], "dipole_D": 2.0, "symmetry_number": 1}, "Zn(C2H5)Cl": {"spin": "singlet", "reacting_bonds": ["Zn–Cl 2.11 Å, order 1.02"], "charges_e": ["Zn +0.50"], "dipole_D": 2.61, "symmetry_number": 1}}, "reaction_enthalpy_at_298_K_kJ_mol": {"ωB97M-V": -101.6, "PW6B95-D3(BJ)": -92.8, "PBE0-D3(BJ)": -91.6, "r²SCAN-D4": -80.7, "CCSD(T)": -95.4, "range": "20.9 kJ/mol, 23% of their mean size", "signs": "agree"}, "of_which_zero_point_kJ_mol": 4.3, "reaction_entropy_at_298_K_J_mol_K": -1.5, "ωB97M-V_reaction_free_energy_at_1_bar_kJ_mol": {"100 °C": -101.2, "200 °C": -101.4, "300 °C": -101.6, "400 °C": -101.8}, "paths": [{"whole_spin": "singlet", "tries": 176, "path": "The lowest found. A lower one may exist.", "stages": [{"repeated": "So it was repeated in ωB97X-V, which gave any structure and vibrations here.", "saddle_between": "the reactants' complex and the products' complex, by descents on the potential, whose saddle is like this one", "imaginary_mode_cm-1": "67i", "enthalpy_over_the_free_reactants_at_298_K_kJ_mol": {"ωB97M-V": -19.9, "PW6B95-D3(BJ)": -31.0, "PBE0-D3(BJ)": -24.9, "r²SCAN-D4": -31.2, "range": "11.3 kJ/mol, 42% of their mean size", "signs": "agree"}, "of_which_zero_point_kJ_mol": 1.0, "entropy_at_298_K_J_mol_K": -182.4, "parting": ["Mo–Cl 2.41 Å, order 0.86", "Zn–C 2.12 Å, order 0.50"], "forming": ["Mo–C 2.55 Å, order 0.52", "Zn–Cl 2.50 Å, order 0.24"], "other_bonds_between_the_two": ["Cl–Zn 2.49 Å, order 0.27"], "charge_on_the_first_reactants_atoms_e": 0.02, "structure_Å": "Mo 0.00 0.00 0.00; Cl 0.46 1.52 1.84; Cl 0.79 -1.74 1.46; Cl -0.04 -1.53 -1.66; Cl -0.24 1.77 -1.37; O -1.52 -0.13 0.59; Zn 2.49 0.09 1.62; C 2.48 0.35 -0.48; H 1.97 0.12 -1.43; H 3.26 -0.43 -0.46; C 3.12 1.75 -0.59; H 2.36 2.55 -0.56; H 3.82 1.95 0.24; H 3.69 1.86 -1.53; C 3.82 0.06 3.06; H 4.53 0.90 2.90; H 4.42 -0.86 2.96; C 3.21 0.15 4.47; H 2.63 1.08 4.61; H 3.99 0.14 5.26; H 2.53 -0.69 4.67"}]}], "rates": {"°C": [100, 200, 300, 400], "log10_rate_constant_cm3_per_molecule_and_s": {"ωB97M-V": [-13.2, -13.7, -13.9, -14.1], "PW6B95-D3(BJ)": [-11.7, -12.5, -12.9, -13.2], "PBE0-D3(BJ)": [-12.5, -13.1, -13.5, -13.7], "r²SCAN-D4": [-11.6, -12.4, -12.9, -13.2], "range": [1.6, 1.3, 1.0, 0.9]}, "ωB97M-V_log10_chance_per_collision": [-3.6, -4.1, -4.4, -4.6], "ωB97M-V_limited_at_300_°C_by": "a saddle", "ωB97M-V_tunnelling_factor_at_the_highest_saddle": [1.0, 1.0, 1.0, 1.0]}, "doubts": ["Some of these results are doubtful; see the notes after them."], "notes_on_the_results": {"doubts": ["Its highest saddle lies below the free reactants in electronic energy, where transition-state theory overstates the rate. No barrier was sought on the way into the complex before it."]}, "run_times": ["search over shapes, conformers and spins, with the learned potential OrbMol-v2, 4 runs (6 to 15 atoms): 19 to 66 s each on 4 vCPUs (AMD EPYC).", "ωB97X-D3(BJ) relaxations and vibrations, and single points in four functionals, in PySCF, 3 runs (6 to 15 atoms): 303 to 942 s each on 8 vCPUs (AMD EPYC).", "ωB97X-D3(BJ) relaxations and vibrations, and single points in four functionals, in PySCF (9 atoms): 205 s on 4 vCPUs (AMD EPYC).", "search for a reaction's path, with the learned potential OrbMol-v2, 2 runs (21 atoms): 700 to 734 s each on 16 vCPUs (AMD EPYC).", "ωB97X-D3(BJ) saddle search and vibrations, and single points in four functionals, in PySCF (21 atoms): 9,142 s on 16 vCPUs (AMD EPYC).", "ωB97X-V saddle search and vibrations, and single points in four functionals, in PySCF (21 atoms): 3,282 s on 32 vCPUs (AMD EPYC).", "ωB97X-D3(BJ) relaxation of a complex, its vibrations, and single points in four functionals, in PySCF (21 atoms): 3,628 s on 16 vCPUs (AMD EPYC).", "ωB97X-V relaxation of a complex, its vibrations, and single points in four functionals, in PySCF (21 atoms): 4,271 s on 32 vCPUs (AMD EPYC).", "CCSD(T) in a triple-zeta basis, and MP2 in that and a quadruple-zeta one, in PySCF, 2 runs (6 to 9 atoms): 350 to 504 s each on 8 vCPUs (AMD EPYC).", "CCSD(T) in a triple-zeta basis, and MP2 in that and a quadruple-zeta one, in PySCF, 2 runs (12 to 15 atoms): 1,568 to 2,080 s each on 16 vCPUs (AMD EPYC)."]}